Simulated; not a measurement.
{"material": "F-43m CdSe(110) on P2/c InTaO₄(110)", "family": "junctions of semiconductors and insulators", "design": {"substrate": "InTaO4", "film": "CdSe F-43m", "fit": 1}, "method": "One abrupt interface between two stoichiometric slabs in vacuum, at 0 K, with the film strained to the substrate. Indices are on the axes of each space group's standard setting. Each crystal was relaxed beforehand in r²SCAN+rVV10 in VASP. The learned potential PET-MAD ranked its faces and endings, and with D3 chose the arrangement, and but for magnetic metals and some other magnets set the film's thinning and inner displacements and each slab's far face, which DFT holds as they are. r²SCAN+rVV10 in our DFT code (PAW, 480 eV, dipole correction) relaxed up to 6 Å on each side of the interface, and the same atoms of each slab alone, for up to three pairs of endings. The values are those of the pair with the highest work of separation less the cost of its two cuts, which is the potential's less what the bare slabs gain in DFT. Band edges are those of the unstrained bulk crystals in HSE06, plus any spin–orbit shift from r²SCAN in VASP, lined up by the atoms' potentials in each slab's middle, and followed to the interface along any field there.", "check_against_measurements": {"summary": "The valence offsets were compared with published measurements on 103 pairs, whatever face was measured, and the conduction offsets on 40, many of them derived from measured gaps. They were 0.91 and 0.93 eV off (root mean square). Half of the valence offsets were within 0.38 eV, but 19 missed by over 1 eV, and the worst by 3.9 eV. Sorted afterwards, those with a face that is said to be made neutral by a partly filled plane, or with a warning of a field, did no better than predicting no change, and those with a gap of over 6 eV were about 1.2 eV off. The work and the dipole are unchecked. About a fifth of the library was added after this comparison: most of its magnets, ordered alloys and semimetals, every crystal of over 24 atoms, and those with Pr, Nd or a noble gas.", "properties": {"valence offset": {"bar": "missed, with a mean error in a change of 0.92 eV, against a bar of 0.35 and 1.76 for predicting no change", "least_change_taken_as_resolved": "0.95 eV"}, "conduction offset": {"bar": "missed, with a mean error in a change of 0.70 eV, against a bar of 0.35 and 1.42 for predicting no change", "least_change_taken_as_resolved": "0.95 eV"}}}, "known_limit": "Our DFT code often warns that a k-mesh, which is shifted off Γ, lacks the crystal's symmetry. For 107 bulk crystals with that warning, the HSE06 gaps were within 0.1 eV of VASP's. Its effect on the slabs is untested.", "warnings": ["Nothing tests how far the two crystals would react in time, or whether this interface could be grown. Other faces, endings or oxygen contents can give very different values."], "substrate": {"formula": "InTaO4", "space_group": "P2/c", "lattice_lengths_A": [4.837, 5.782, 5.162], "face": "(110)", "cells_in_the_ending": 1, "outer_planes_before_relaxing": "InTaO₂, O₂ at 0.8 Å, O₂ at 2.0 Å, InTaO₂ at 2.7 Å", "on_the_relaxed_bare_face": "each element's outermost atom lies at a depth of 0.0 Å for O, 0.6 Å for In and 0.7 Å for Ta", "hse06_gap_eV": 5.36, "r2scan_rvv10_gap_without_spin_orbit_coupling_eV": 4.31, "spin_orbit_coupling_included": true, "bare_ionisation_energy_eV": 8.13, "bare_electron_affinity_eV": 2.77}, "film": {"formula": "CdSe", "space_group": "F-43m", "lattice_lengths_A": [6.111, 6.111, 6.111], "face": "(110)", "cells_in_the_ending": 1, "outer_planes_before_relaxing": "CdSe, CdSe at 2.2 Å", "on_the_relaxed_bare_face": "each element's outermost atom lies at a depth of 0.0 Å for Se and 0.7 Å for Cd", "note": "The lattice lengths are the unstrained crystal's, and the bare levels the strained film's.", "hse06_gap_eV": 1.39, "r2scan_rvv10_gap_without_spin_orbit_coupling_eV": 1.01, "spin_orbit_coupling_included": true, "bare_ionisation_energy_eV": 6.16, "bare_electron_affinity_eV": 4.77}, "fit": "3 cells of CdSe(110) on 2 of InTaO₄(110), with [1-1-2] along [1-10], in 77.8 Å² and 186 atoms; the film is strained by +0.9% and −2.6% in the plane and +1.0% along its normal", "values": {"valence_offset_eV": 1.96, "conduction_offset_eV": -2.01, "work_of_separation_J_per_m2": 0.53, "shortest_distance_across_A": 2.22, "interface_dipole_eV": -0.01, "alignment": "straddling (type I), with the lower conduction edge in CdSe and the higher valence edge in CdSe"}, "standard_errors": {}, "definitions": {"valence_offset_eV": "The film's valence edge less the substrate's.", "conduction_offset_eV": "The film's conduction edge less the substrate's.", "work_of_separation_J_per_m2": "The energy to part the interface into two relaxed slabs, with the film still strained.", "shortest_distance_across_A": "The shortest distance between an atom of the substrate and one of the film.", "interface_dipole_eV": "How far joining raises the film's levels against the substrate's, from where a common vacuum level puts them."}, "search": ["the learned potential PET-MAD, with D3's dispersion, relaxed 32 placings, and has a work of separation of 0.51 J/m² for this one", "InTaO₄ ends, before relaxing and in one cell of its face, in InTaO₂, O₂ at 0.8 Å, O₂ at 2.0 Å, InTaO₂ at 2.7 Å", "CdSe ends, before relaxing and in one cell of its face, in CdSe, CdSe at 2.2 Å"], "other_endings": [], "bonding": "shortest distance across 2.22 Å (Cd–O, the film's atom first); contacts within 1.17 times their covalent radii and 0.7 Å of both atoms' shortest: Cd–O 3.9 per nm² at 2.22–2.35 Å, Se–In 2.6 per nm² at 2.62–2.85 Å, Se–Ta 1.3 per nm² at 3.07 Å", "structure": {"cell_A": [[-0.112, 7.537, 0.0], [-10.324, 0.0, 0.0], [0.0, 0.0, 56.0]], "symbols": "O O Ta In O O O O In Ta O O O O Ta In O O O O In Ta O O O O Ta In O O O O In Ta O O O O Ta In O O O O In Ta O O O O Ta In O O O O In Ta O O O O Ta In O O O O In Ta O O O O Ta In O O O O In Ta O O O O Ta In O O O O In Ta O O O O Ta In O O O O In Ta O O O O Ta In O O O O In Ta O O Cd Se Cd Se Cd Se Cd Se Cd Se Cd Se Cd Se Cd Se Cd Se Cd Se Cd Se Cd Se Cd Se Cd Se Cd Se Cd Se Cd Se Cd Se Cd Se Cd Se Cd Se Cd Se Cd Se Cd Se Cd Se Cd Se Cd Se Cd Se Cd Se Cd Se Cd Se Cd Se Cd Se", "substrate_atoms": 120, "positions_from_the_learned_potential_A": [[-3.35, 4.59, 6.98], [-3.81, 1.1, 6.92], [-3.83, 2.86, 7.64], [-3.56, 6.63, 7.56], [-0.39, 3.23, 8.06], [-1.71, 7.23, 8.19], [-2.95, 2.6, 9.26], [-4.59, 6.27, 9.36], [-1.11, 3.44, 9.99], [-1.11, 7.19, 9.92], [-0.28, 1.38, 10.17], [-2.05, 5.31, 10.19], [-2.66, 0.03, 10.97], [-4.48, 3.96, 11.04], [-3.7, 5.68, 11.23], [-3.68, 1.87, 11.25], [-0.17, 6.63, 11.77], [-1.91, 2.86, 11.93], [-2.95, 5.55, 12.96], [-4.64, 1.78, 13.12], [-1.18, 6.56, 13.63], [-1.12, 2.77, 13.65], [-0.37, 4.49, 13.84], [-2.06, 0.88, 13.87], [-2.76, 3.12, 14.71], [-4.57, 7.04, 14.74], [-3.7, 1.23, 14.94], [-3.76, 4.98, 14.95], [-0.18, 2.21, 15.47], [-1.98, 5.99, 15.63], [-2.95, 1.11, 16.67], [-4.76, 4.89, 16.83], [-1.18, 2.12, 17.34], [-1.23, 5.87, 17.36], [-0.37, 0.06, 17.55], [-2.18, 3.98, 17.58], [-2.87, 6.22, 18.42], [-4.57, 2.61, 18.45], [-3.82, 4.33, 18.65], [-3.76, 0.54, 18.66], [-0.29, 5.31, 19.18], [-1.98, 1.55, 19.34], [-3.03, 4.25, 20.36], [-4.75, 0.46, 20.58], [-1.26, 5.28, 21.02], [-1.24, 1.41, 21.06], [-0.54, 3.16, 21.27], [-2.29, 7.09, 21.33], [-2.88, 1.78, 22.12], [-4.68, 5.71, 22.21], [-3.92, 7.45, 22.47], [-3.78, 3.66, 22.27], [-0.28, 0.89, 22.93], [-2.06, 4.75, 23.05], [-3.15, 7.41, 24.15], [-4.58, 3.54, 24.13], [-1.24, 0.71, 24.78], [-1.22, 4.44, 24.66], [-0.71, 6.22, 25.38], [-1.94, 2.72, 25.13], [-8.52, 4.59, 6.98], [-8.97, 1.1, 6.92], [-9.0, 2.86, 7.64], [-8.73, 6.63, 7.56], [-5.55, 3.23, 8.06], [-6.87, 7.23, 8.19], [-8.12, 2.6, 9.26], [-9.75, 6.27, 9.36], [-6.27, 3.44, 9.99], [-6.27, 7.19, 9.92], [-5.44, 1.38, 10.17], [-7.21, 5.31, 10.19], [-7.82, 0.03, 10.97], [-9.64, 3.96, 11.04], [-8.86, 5.68, 11.23], [-8.84, 1.87, 11.25], [-5.33, 6.63, 11.77], [-7.07, 2.86, 11.93], [-8.11, 5.55, 12.96], [-9.81, 1.78, 13.12], [-6.34, 6.56, 13.63], [-6.28, 2.77, 13.65], [-5.53, 4.49, 13.84], [-7.23, 0.88, 13.87], [-7.92, 3.12, 14.71], [-9.73, 7.04, 14.74], [-8.87, 1.23, 14.94], [-8.92, 4.98, 14.95], [-5.34, 2.21, 15.47], [-7.15, 5.99, 15.63], [-8.11, 1.11, 16.67], [-9.92, 4.89, 16.83], [-6.34, 2.12, 17.34], [-6.4, 5.87, 17.36], [-5.53, 0.06, 17.55], [-7.34, 3.98, 17.58], [-8.04, 6.22, 18.42], [-9.73, 2.61, 18.45], [-8.98, 4.33, 18.65], [-8.92, 0.54, 18.66], [-5.46, 5.31, 19.18], [-7.15, 1.55, 19.34], [-8.21, 4.21, 20.36], [-9.93, 0.47, 20.54], [-6.43, 5.22, 21.04], [-6.39, 1.4, 21.06], [-5.61, 3.11, 21.26], [-7.43, 7.06, 21.31], [-8.04, 1.77, 22.12], [-9.83, 5.73, 22.12], [-9.07, 7.43, 22.39], [-9.07, 3.63, 22.29], [-5.51, 0.77, 23.04], [-7.27, 4.51, 22.9], [-8.44, 7.29, 24.12], [-9.91, 3.84, 24.2], [-6.55, 0.45, 24.88], [-6.31, 4.01, 24.44], [-6.28, 5.6, 25.38], [-7.0, 2.51, 25.26], [-9.0, 0.06, 48.34], [-10.02, 2.31, 49.08], [-9.29, 3.43, 46.83], [-6.66, 3.42, 46.65], [-9.34, 7.23, 44.48], [-10.07, 2.2, 44.57], [-9.31, 3.42, 42.36], [-6.68, 3.42, 42.36], [-9.37, 7.19, 40.17], [-10.1, 2.16, 40.17], [-9.31, 3.42, 37.99], [-6.68, 3.42, 37.99], [-9.37, 7.19, 35.81], [-10.1, 2.16, 35.81], [-9.31, 3.42, 33.63], [-6.68, 3.42, 33.63], [-9.36, 7.07, 31.37], [-10.07, 2.05, 31.47], [-9.31, 3.08, 29.16], [-6.72, 3.63, 29.25], [-9.53, 6.73, 26.96], [-10.15, 1.73, 27.03], [-2.16, 2.58, 48.34], [-3.18, 4.82, 49.08], [-2.44, 5.94, 46.83], [-10.14, 5.94, 46.65], [-2.38, 2.2, 44.48], [-3.23, 4.71, 44.57], [-2.47, 5.94, 42.36], [-10.16, 5.93, 42.36], [-2.41, 2.17, 40.17], [-3.26, 4.67, 40.17], [-2.47, 5.94, 37.99], [-10.16, 5.93, 37.99], [-2.41, 2.17, 35.81], [-3.26, 4.67, 35.81], [-2.47, 5.94, 33.63], [-10.16, 5.93, 33.63], [-2.37, 2.21, 31.48], [-3.26, 4.71, 31.44], [-2.38, 6.0, 29.28], [-10.12, 5.62, 29.28], [-2.32, 2.57, 27.45], [-3.14, 4.97, 27.02], [-5.63, 5.09, 48.34], [-6.65, 7.33, 49.08], [-5.81, 0.91, 46.83], [-3.18, 0.91, 46.65], [-5.86, 4.72, 44.48], [-6.71, 7.23, 44.57], [-5.83, 0.91, 42.36], [-3.2, 0.91, 42.36], [-5.89, 4.68, 40.17], [-6.74, 7.19, 40.17], [-5.83, 0.91, 37.99], [-3.2, 0.91, 37.99], [-5.89, 4.68, 35.81], [-6.74, 7.19, 35.81], [-5.83, 0.91, 33.63], [-3.2, 0.91, 33.63], [-5.9, 4.74, 31.49], [-6.74, 7.24, 31.46], [-5.78, 1.23, 29.47], [-3.2, 0.96, 29.31], [-5.66, 5.28, 27.49], [-6.99, 7.52, 27.45]], "relaxed_positions_A": [[-3.35, 4.59, 6.98], [-3.81, 1.1, 6.92], [-3.83, 2.86, 7.64], [-3.56, 6.63, 7.56], [-0.39, 3.23, 8.06], [-1.71, 7.23, 8.19], [-2.95, 2.6, 9.26], [-4.59, 6.27, 9.36], [-1.11, 3.44, 9.99], [-1.11, 7.19, 9.92], [-0.28, 1.38, 10.17], [-2.05, 5.31, 10.19], [-2.66, 0.03, 10.97], [-4.48, 3.96, 11.04], [-3.7, 5.68, 11.23], [-3.68, 1.87, 11.25], [-0.17, 6.63, 11.77], [-1.91, 2.86, 11.93], [-2.95, 5.55, 12.96], [-4.64, 1.78, 13.12], [-1.18, 6.56, 13.63], [-1.12, 2.77, 13.65], [-0.37, 4.49, 13.84], [-2.06, 0.88, 13.87], [-2.76, 3.12, 14.71], [-4.57, 7.04, 14.74], [-3.7, 1.23, 14.94], [-3.76, 4.98, 14.95], [-0.18, 2.21, 15.47], [-1.98, 5.99, 15.63], [-2.95, 1.11, 16.67], [-4.76, 4.89, 16.83], [-1.18, 2.12, 17.34], [-1.23, 5.87, 17.36], [-0.37, 0.06, 17.55], [-2.18, 3.98, 17.58], [-2.87, 6.22, 18.42], [-4.57, 2.61, 18.45], [-3.82, 4.33, 18.65], [-3.76, 0.54, 18.66], [-0.29, 5.31, 19.18], [-1.98, 1.55, 19.34], [-3.03, 4.25, 20.36], [-4.76, 0.45, 20.57], [-1.27, 5.28, 21.03], [-1.24, 1.4, 21.07], [-0.54, 3.16, 21.26], [-2.3, 7.09, 21.32], [-2.88, 1.77, 22.13], [-4.68, 5.71, 22.21], [-3.93, 7.44, 22.47], [-3.79, 3.66, 22.28], [-0.28, 0.89, 22.93], [-2.06, 4.74, 23.05], [-3.16, 7.41, 24.15], [-4.59, 3.53, 24.15], [-1.25, 0.72, 24.78], [-1.23, 4.45, 24.67], [-0.72, 6.23, 25.37], [-1.97, 2.72, 25.13], [-8.52, 4.59, 6.98], [-8.97, 1.1, 6.92], [-9.0, 2.86, 7.64], [-8.73, 6.63, 7.56], [-5.55, 3.23, 8.06], [-6.87, 7.23, 8.19], [-8.12, 2.6, 9.26], [-9.75, 6.27, 9.36], [-6.27, 3.44, 9.99], [-6.27, 7.19, 9.92], [-5.44, 1.38, 10.17], [-7.21, 5.31, 10.19], [-7.82, 0.03, 10.97], [-9.64, 3.96, 11.04], [-8.86, 5.68, 11.23], [-8.84, 1.87, 11.25], [-5.33, 6.63, 11.77], [-7.07, 2.86, 11.93], [-8.11, 5.55, 12.96], [-9.81, 1.78, 13.12], [-6.34, 6.56, 13.63], [-6.28, 2.77, 13.65], [-5.53, 4.49, 13.84], [-7.23, 0.88, 13.87], [-7.92, 3.12, 14.71], [-9.73, 7.04, 14.74], [-8.87, 1.23, 14.94], [-8.92, 4.98, 14.95], [-5.34, 2.21, 15.47], [-7.15, 5.99, 15.63], [-8.11, 1.11, 16.67], [-9.92, 4.89, 16.83], [-6.34, 2.12, 17.34], [-6.4, 5.87, 17.36], [-5.53, 0.06, 17.55], [-7.34, 3.98, 17.58], [-8.04, 6.22, 18.42], [-9.73, 2.61, 18.45], [-8.98, 4.33, 18.65], [-8.92, 0.54, 18.66], [-5.46, 5.31, 19.18], [-7.15, 1.55, 19.34], [-8.22, 4.21, 20.35], [-9.93, 0.46, 20.54], [-6.43, 5.21, 21.05], [-6.4, 1.4, 21.07], [-5.62, 3.11, 21.26], [-7.44, 7.06, 21.31], [-8.04, 1.77, 22.13], [-9.84, 5.72, 22.13], [-9.07, 7.43, 22.41], [-9.08, 3.62, 22.3], [-5.51, 0.77, 23.02], [-7.28, 4.52, 22.91], [-8.43, 7.28, 24.13], [-9.93, 3.83, 24.22], [-6.53, 0.45, 24.89], [-6.32, 4.0, 24.44], [-6.29, 5.59, 25.39], [-7.02, 2.5, 25.25], [-8.98, 0.06, 48.35], [-10.0, 2.3, 49.09], [-9.26, 3.42, 46.84], [-6.64, 3.42, 46.66], [-9.31, 7.22, 44.49], [-10.05, 2.19, 44.58], [-9.29, 3.42, 42.36], [-6.66, 3.41, 42.36], [-9.34, 7.19, 40.18], [-10.08, 2.15, 40.18], [-9.29, 3.42, 38.0], [-6.66, 3.41, 38.0], [-9.34, 7.19, 35.82], [-10.08, 2.15, 35.82], [-9.29, 3.42, 33.64], [-6.66, 3.41, 33.63], [-9.36, 7.07, 31.38], [-10.06, 2.05, 31.47], [-9.3, 3.1, 29.17], [-6.7, 3.64, 29.26], [-9.53, 6.75, 26.94], [-10.15, 1.75, 27.03], [-2.13, 2.57, 48.35], [-3.15, 4.81, 49.09], [-2.42, 5.93, 46.84], [-10.11, 5.93, 46.66], [-2.36, 2.2, 44.49], [-3.2, 4.71, 44.58], [-2.44, 5.93, 42.36], [-10.13, 5.92, 42.36], [-2.38, 2.16, 40.18], [-3.23, 4.67, 40.18], [-2.44, 5.93, 38.0], [-10.13, 5.92, 38.0], [-2.38, 2.16, 35.82], [-3.23, 4.67, 35.82], [-2.44, 5.93, 33.64], [-10.13, 5.92, 33.63], [-2.36, 2.21, 31.49], [-3.25, 4.7, 31.45], [-2.37, 5.98, 29.29], [-10.1, 5.64, 29.28], [-2.33, 2.54, 27.45], [-3.13, 4.96, 27.03], [-5.61, 5.08, 48.35], [-6.63, 7.33, 49.09], [-5.79, 0.91, 46.84], [-3.16, 0.9, 46.66], [-5.84, 4.71, 44.49], [-6.68, 7.22, 44.58], [-5.81, 0.9, 42.36], [-3.18, 0.9, 42.36], [-5.86, 4.67, 40.18], [-6.71, 7.18, 40.18], [-5.81, 0.9, 38.0], [-3.18, 0.9, 38.0], [-5.86, 4.67, 35.82], [-6.71, 7.18, 35.82], [-5.81, 0.9, 33.64], [-3.18, 0.9, 33.63], [-5.89, 4.75, 31.5], [-6.73, 7.24, 31.47], [-5.76, 1.24, 29.51], [-3.18, 0.94, 29.32], [-5.66, 5.31, 27.51], [-6.98, 7.56, 27.46]], "largest_force_eV_per_A": 0.072}, "run_times": ["structure search with the learned potential PET-MAD and D3 (186 atoms): 397 s on 16 vCPUs (AMD EPYC).", "r²SCAN+rVV10 potentials and edges of a bulk crystal in our DFT code, 2 runs (2 to 12 atoms): 5 to 6 s each on 16 vCPUs (AMD EPYC, Intel Xeon).", "HSE06 band edges of a bulk crystal in our DFT code, 2 runs (2 to 12 atoms): 8 to 11 s each on 16 vCPUs (AMD EPYC, Intel Xeon).", "r²SCAN+rVV10 relaxation of a slab in our DFT code, 3 runs (66 to 186 atoms): 26 to 827 s each on 16 vCPUs (AMD EPYC).", "r²SCAN+rVV10 single point of a slab in our DFT code, 3 runs (66 to 186 atoms): 31 to 249 s each on 16 vCPUs (AMD EPYC, Intel Xeon)."]}